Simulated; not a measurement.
{"material": "Fm-3m Au(111) on Cmce BaB₂Se₆(001)", "family": "metals on semiconductors and insulators", "design": {"substrate": "BaB2Se6", "film": "Au", "fit": 1}, "method": "One abrupt interface between two stoichiometric slabs in vacuum, at 0 K, with the film strained to the substrate. Indices are on the axes of each space group's standard setting. Each crystal was relaxed beforehand in r²SCAN+rVV10 in VASP. The learned potential PET-MAD ranked its faces and endings, and with D3 chose the arrangement, and but for magnetic metals and some other magnets set the film's thinning and inner displacements and each slab's far face, which DFT holds as they are. r²SCAN+rVV10 in our DFT code (PAW, 480 eV, dipole correction) relaxed up to 6 Å on each side of the interface, and the same atoms of each slab alone, for up to three pairs of endings. The values are those of the pair with the highest work of separation less the cost of its two cuts, which is the potential's less what the bare slabs gain in DFT. Band edges are those of the unstrained bulk crystals in HSE06, plus any spin–orbit shift from r²SCAN in VASP, lined up by the atoms' potentials in each slab's middle, and followed to the interface along any field there.", "check_against_measurements": {"summary": "The barriers were compared with published measurements on 249 pairs, whatever face was measured and with a pair's two barriers related by its measured gap, and were 0.45 eV off for electrons and 0.53 for holes (root mean square), with the largest misses on wide gaps. Their differences between two substrates under one metal beat predicting none, though for electrons only narrowly without the gaps of over 5 eV, but those between two metals on one substrate didn't: they were 0.44 eV off against 0.38, though 70% of those measured at 0.2 eV or more had the right sign. The works were compared with those of 62 pairs, mostly from liquid drops on ceramics or glass and then raised by 28% (the median by which the solid metals' calculated surface energies exceed their liquids' measured surface tensions), and were 0.76 J/m² too high on average, most of all on nitrides, SiC and diamond, and their differences were worse than predicting none (1.04 against 0.54 J/m²). The dipole is unchecked. Where two metals' barriers were calculated to differ by 0.65 eV or more, the measured difference was typically a third of that, so a ranking of metals is the calculation's, and may not hold in real contacts. The 25 electron barriers that were calculated at 0.6 eV or less, with 1.5 eV or more for holes, were 0.5 eV too low on average. About a fifth of the library was added after this comparison: most of its magnets, ordered alloys and semimetals, every crystal of over 24 atoms, and those with Pr, Nd or a noble gas. Eleven electron barriers with those metals, seven of them Cr's, were then 0.77 eV off, or 0.43 without Cr on BN, which was 2.2 eV too low. Three more were stopped unfinished.", "properties": {"electron barrier": {"bar": "missed, with an error in a change of substrate of 0.63 eV, against a bar of 0.40 and 1.31 for predicting no change", "least_change_taken_as_resolved": "0.65 eV"}, "hole barrier": {"bar": "missed, with an error in a change of substrate of 0.80 eV, against a bar of 0.40 and 1.71 for predicting no change", "least_change_taken_as_resolved": "0.8 eV"}}, "failed": {"a barrier's change between two metals on one substrate": "an error of 0.44 eV, against a bar of 0.40 and 0.38 for predicting no change", "work of separation": "an error in a change of 1.04 J/m², against a bar of 0.45 and 0.54 for predicting no change"}}, "warnings": ["Nothing tests how far the two crystals would react in time, or whether this interface could be grown. Other faces, endings or oxygen contents can give very different values."], "caution": "Some of these results are doubtful; see the notes after them.", "substrate": {"formula": "BaB2Se6", "space_group": "Cmce", "lattice_lengths_A": [11.283, 7.697, 10.299], "face": "(001)", "cells_in_the_ending": 1, "outer_planes_before_relaxing": "Se, Se₂ at 0.5 Å, BaB₂ at 1.4 Å, Se₂ at 2.4 Å", "on_the_relaxed_bare_face": "each element's outermost atom lies at a depth of 0.0 Å for Se, 1.4 Å for B and 1.7 Å for Ba", "hse06_gap_eV": 2.59, "r2scan_rvv10_gap_without_spin_orbit_coupling_eV": 1.95, "spin_orbit_coupling_included": true, "bare_ionisation_energy_eV": 6.03, "bare_electron_affinity_eV": 3.44}, "film": {"formula": "Au", "space_group": "Fm-3m", "lattice_lengths_A": [4.112, 4.112, 4.112], "face": "(111)", "cells_in_the_ending": 1, "outer_planes_before_relaxing": "Au, Au at 2.4 Å", "note": "The lattice lengths are the unstrained crystal's, and the bare levels the strained film's.", "bare_work_function_eV": 5.32}, "fit": "18 cells of Au(111) on 3 of BaB₂Se₆(001), with [3-2-1] along [010], in 130.3 Å² and 198 atoms; the film is strained by +1.2% and −2.3% in the plane and +0.8% along its normal", "values": {"electron_barrier_eV": 1.2, "hole_barrier_eV": 1.39, "work_of_separation_J_per_m2": 0.57, "shortest_distance_across_A": 2.66, "interface_dipole_eV": 0.67}, "standard_errors": {}, "definitions": {"electron_barrier_eV": "The substrate's conduction edge less the Fermi level.", "hole_barrier_eV": "The Fermi level less the substrate's valence edge.", "work_of_separation_J_per_m2": "The energy to part the interface into two relaxed slabs, with the film still strained.", "shortest_distance_across_A": "The shortest distance between an atom of the substrate and one of the film.", "interface_dipole_eV": "How far joining raises the film's levels against the substrate's, from where a common vacuum level puts them."}, "search": ["the learned potential PET-MAD, with D3's dispersion, relaxed 32 placings, and has a work of separation of 0.49 J/m² for this one", "BaB₂Se₆ ends, before relaxing and in one cell of its face, in Se, Se₂ at 0.5 Å, BaB₂ at 1.4 Å, Se₂ at 2.4 Å"], "other_endings": [], "bonding": "shortest distance across 2.66 Å (Au–Se, the film's atom first); contacts within 1.17 times their covalent radii and 0.7 Å of both atoms' shortest: Au–Se 3.8 per nm² at 2.66–2.94 Å, Au–Ba 0.8 per nm² at 4.03 Å", "structure": {"cell_A": [[-4.338, 6.359, 0.0], [-11.813, -12.717, 0.0], [0.0, 0.0, 44.8]], "symbols": "Se Se Se Ba B B Se Se Se Se Se Se Ba B B Se Se Se Se Se Se Ba B B Se Se Se Se Se Se Ba B B Se Se Se Se Se Se Ba B B Se Se Se Se Se Se Ba B B Se Se Se Se Se Se Ba B B Se Se Se Se Se Se Ba B B Se Se Se Se Se Se Ba B B Se Se Se Se Se Se Ba B B Se Se Se Se Se Se Ba B B Se Se Se Se Se Se Ba B B Se Se Se Au Au Au Au Au Au Au Au Au Au Au Au Au Au Au Au Au Au Au Au Au Au Au Au Au Au Au Au Au Au Au Au Au Au Au Au Au Au Au Au Au Au Au Au Au Au Au Au Au Au Au Au Au Au Au Au Au Au Au Au Au Au Au Au Au Au Au Au Au Au Au Au Au Au Au Au Au Au Au Au Au Au Au Au Au Au Au Au Au Au", "substrate_atoms": 108, "positions_from_the_learned_potential_A": [[-5.19, -2.42, 7.23], [-5.61, -5.6, 7.6], [-6.4, 3.17, 7.59], [-9.34, -6.34, 8.97], [-3.65, -2.41, 8.6], [-5.75, -3.84, 8.6], [-3.38, -0.62, 9.52], [-7.52, -3.45, 9.52], [-4.34, -3.65, 10.13], [-6.39, -0.64, 12.36], [-8.17, -3.85, 12.82], [-2.75, -0.15, 12.82], [-4.66, -3.18, 13.8], [-1.06, -0.72, 13.8], [-8.26, -5.64, 13.8], [-5.49, 3.85, 14.77], [-6.57, -6.2, 14.77], [-7.27, 0.64, 15.24], [-5.1, -2.54, 17.51], [-5.81, -5.69, 17.97], [-6.25, 3.33, 17.97], [-9.32, -6.36, 18.95], [-3.6, -2.46, 18.95], [-5.72, -3.9, 18.95], [-3.51, -0.67, 19.92], [-7.41, -3.33, 19.92], [-4.22, -3.82, 20.39], [-6.38, -0.62, 22.57], [-8.0, -3.87, 23.04], [-2.8, -0.3, 23.13], [-4.66, -3.15, 23.95], [-1.06, -0.77, 24.07], [-8.19, -5.65, 23.99], [-5.42, 3.82, 25.13], [-6.54, -6.29, 25.05], [-7.37, 0.71, 25.3], [-2.69, 3.94, 7.23], [-3.11, 0.76, 7.6], [-11.39, -9.54, 7.59], [-6.85, 0.02, 8.97], [-12.97, -8.77, 8.6], [-3.26, 2.52, 8.6], [-12.7, -6.98, 9.52], [-5.03, 2.91, 9.52], [-1.85, 2.71, 10.13], [-3.9, 5.71, 12.36], [-5.68, 2.51, 12.82], [-12.07, -6.51, 12.82], [-2.17, 3.18, 13.8], [-10.38, -7.08, 13.8], [-5.77, 0.72, 13.8], [-10.47, -8.86, 14.77], [-4.08, 0.15, 14.77], [-0.44, 0.64, 15.24], [-2.61, 3.82, 17.51], [-3.32, 0.67, 17.97], [-11.23, -9.38, 17.97], [-6.83, 0.0, 18.95], [-12.92, -8.82, 18.95], [-3.23, 2.46, 18.95], [-12.83, -7.03, 19.92], [-4.92, 3.02, 19.92], [-1.73, 2.54, 20.39], [-15.71, -6.98, 22.64], [-5.52, 2.49, 23.11], [-12.09, -6.69, 23.18], [-2.22, 3.19, 24.0], [-10.34, -7.15, 24.09], [-5.73, 0.7, 24.04], [-10.26, -8.91, 25.15], [-4.12, 0.05, 25.13], [-12.29, -11.99, 25.36], [-12.02, -2.42, 7.23], [-12.44, -5.6, 7.6], [-8.9, -3.19, 7.59], [-0.02, 0.02, 8.97], [-10.48, -2.41, 8.6], [-12.58, -3.84, 8.6], [-10.21, -0.62, 9.52], [-10.01, -9.8, 9.52], [-11.17, -3.65, 10.13], [-8.88, -7.0, 12.36], [-10.66, -10.21, 12.82], [-9.58, -0.15, 12.82], [-11.49, -3.18, 13.8], [-7.89, -0.72, 13.8], [-15.09, -5.64, 13.8], [-7.98, -2.51, 14.77], [-13.4, -6.2, 14.77], [-9.76, -5.71, 15.24], [-11.93, -2.54, 17.51], [-12.64, -5.69, 17.97], [-8.74, -3.02, 17.97], [0.0, 0.0, 18.95], [-10.43, -2.46, 18.95], [-12.55, -3.9, 18.95], [-10.34, -0.67, 19.92], [-9.9, -9.69, 19.92], [-11.05, -3.82, 20.39], [-8.9, -7.0, 22.6], [-10.45, -10.22, 23.14], [-9.64, -0.35, 23.04], [-11.43, -3.16, 23.96], [-7.9, -0.78, 23.98], [-15.02, -5.65, 24.07], [-7.83, -2.54, 25.05], [-13.41, -6.33, 25.17], [-9.73, -5.64, 25.38], [-12.33, -3.66, 37.57], [-10.65, -3.9, 35.12], [-11.68, -5.2, 32.72], [-12.37, -3.69, 30.35], [-10.74, -3.88, 27.93], [-10.33, -8.25, 37.57], [-8.66, -8.49, 35.12], [-9.68, -9.79, 32.72], [-10.35, -8.28, 30.35], [-8.7, -8.55, 27.89], [-12.67, -6.49, 37.57], [-11.0, -6.73, 35.12], [-12.02, -8.02, 32.72], [-12.72, -6.51, 30.34], [-11.06, -6.77, 28.0], [-10.68, -11.08, 37.57], [-13.35, -4.96, 35.12], [-14.37, -6.26, 32.72], [-10.72, -11.11, 30.29], [-13.37, -5.0, 27.9], [-13.02, -9.31, 37.57], [-11.35, -9.55, 35.12], [-12.37, -10.85, 32.72], [-13.05, -9.33, 30.34], [-11.42, -9.57, 27.93], [-3.55, 5.17, 37.57], [-13.7, -7.79, 35.12], [-2.9, 3.64, 32.72], [-3.59, 5.15, 30.3], [-13.74, -7.86, 27.88], [-1.56, 0.58, 37.57], [-11.7, -12.38, 35.12], [-0.91, -0.96, 32.72], [-1.58, 0.56, 30.33], [-11.72, -12.45, 27.9], [-3.9, 2.34, 37.57], [-2.23, 2.1, 35.12], [-3.25, 0.81, 32.72], [-3.94, 2.32, 30.35], [-2.3, 2.09, 27.92], [-6.24, 4.11, 37.57], [-4.57, 3.87, 35.12], [-5.59, 2.58, 32.72], [-6.26, 4.07, 30.36], [-4.62, 3.8, 27.9], [-4.25, -0.48, 37.57], [-2.58, -0.72, 35.12], [-3.6, -2.02, 32.72], [-4.29, -0.51, 30.36], [-2.62, -0.77, 27.99], [-6.59, 1.28, 37.57], [-4.92, 1.04, 35.12], [-5.94, -0.25, 32.72], [-6.63, 1.25, 30.32], [-4.93, 0.98, 27.93], [-4.6, -3.31, 37.57], [-7.27, 2.81, 35.12], [-8.29, 1.52, 32.72], [-4.64, -3.34, 30.35], [-7.34, 2.8, 27.94], [-6.94, -1.54, 37.57], [-5.27, -1.78, 35.12], [-6.29, -3.08, 32.72], [-6.98, -1.56, 30.3], [-5.3, -1.86, 27.88], [-9.29, 0.23, 37.57], [-7.61, -0.02, 35.12], [-8.63, -1.31, 32.72], [-9.3, 0.2, 30.3], [-7.62, -0.06, 27.89], [-7.29, -4.37, 37.57], [-5.62, -4.61, 35.12], [-6.64, -5.9, 32.72], [-7.33, -4.4, 30.31], [-5.68, -4.63, 27.89], [-9.63, -2.6, 37.57], [-7.96, -2.84, 35.12], [-8.98, -4.14, 32.72], [-9.66, -2.62, 30.34], [-8.03, -2.88, 27.91], [-7.64, -7.19, 37.57], [-10.31, -1.08, 35.12], [-11.33, -2.37, 32.72], [-7.67, -7.21, 30.32], [-10.36, -1.11, 27.91], [-9.98, -5.43, 37.57], [-8.31, -5.67, 35.12], [-9.33, -6.96, 32.72], [-10.01, -5.44, 30.34], [-8.35, -5.72, 27.9]], "relaxed_positions_A": [[-5.19, -2.42, 7.23], [-5.61, -5.6, 7.6], [-6.4, 3.17, 7.59], [-9.34, -6.34, 8.97], [-3.65, -2.41, 8.6], [-5.75, -3.84, 8.6], [-3.38, -0.62, 9.52], [-7.52, -3.45, 9.52], [-4.34, -3.65, 10.13], [-6.39, -0.64, 12.36], [-8.17, -3.85, 12.82], [-2.75, -0.15, 12.82], [-4.66, -3.18, 13.8], [-1.06, -0.72, 13.8], [-8.26, -5.64, 13.8], [-5.49, 3.85, 14.77], [-6.57, -6.2, 14.77], [-7.27, 0.64, 15.24], [-5.1, -2.54, 17.51], [-5.81, -5.69, 17.97], [-6.25, 3.33, 17.97], [-9.32, -6.36, 18.95], [-3.6, -2.46, 18.95], [-5.72, -3.9, 18.95], [-3.51, -0.67, 19.92], [-7.41, -3.33, 19.92], [-4.22, -3.82, 20.39], [-6.37, -0.65, 22.59], [-8.0, -3.88, 23.04], [-2.78, -0.28, 23.12], [-4.67, -3.15, 24.0], [-1.06, -0.78, 24.08], [-8.19, -5.66, 23.99], [-5.45, 3.81, 25.13], [-6.53, -6.28, 25.04], [-7.37, 0.69, 25.3], [-2.69, 3.94, 7.23], [-3.11, 0.76, 7.6], [-11.39, -9.54, 7.59], [-6.85, 0.02, 8.97], [-12.97, -8.77, 8.6], [-3.26, 2.52, 8.6], [-12.7, -6.98, 9.52], [-5.03, 2.91, 9.52], [-1.85, 2.71, 10.13], [-3.9, 5.71, 12.36], [-5.68, 2.51, 12.82], [-12.07, -6.51, 12.82], [-2.17, 3.18, 13.8], [-10.38, -7.08, 13.8], [-5.77, 0.72, 13.8], [-10.47, -8.86, 14.77], [-4.08, 0.15, 14.77], [-0.44, 0.64, 15.24], [-2.61, 3.82, 17.51], [-3.32, 0.67, 17.97], [-11.23, -9.38, 17.97], [-6.83, 0.0, 18.95], [-12.92, -8.82, 18.95], [-3.23, 2.46, 18.95], [-12.83, -7.03, 19.92], [-4.92, 3.02, 19.92], [-1.73, 2.54, 20.39], [-15.69, -7.02, 22.66], [-5.53, 2.48, 23.1], [-12.08, -6.68, 23.13], [-2.21, 3.19, 24.07], [-10.34, -7.15, 24.06], [-5.72, 0.69, 24.04], [-10.3, -8.91, 25.12], [-4.1, 0.05, 25.12], [-12.28, -11.99, 25.36], [-12.02, -2.42, 7.23], [-12.44, -5.6, 7.6], [-8.9, -3.19, 7.59], [-0.02, 0.02, 8.97], [-10.48, -2.41, 8.6], [-12.58, -3.84, 8.6], [-10.21, -0.62, 9.52], [-10.01, -9.8, 9.52], [-11.17, -3.65, 10.13], [-8.88, -7.0, 12.36], [-10.66, -10.21, 12.82], [-9.58, -0.15, 12.82], [-11.49, -3.18, 13.8], [-7.89, -0.72, 13.8], [-15.09, -5.64, 13.8], [-7.98, -2.51, 14.77], [-13.4, -6.2, 14.77], [-9.76, -5.71, 15.24], [-11.93, -2.54, 17.51], [-12.64, -5.69, 17.97], [-8.74, -3.02, 17.97], [0.0, 0.0, 18.95], [-10.43, -2.46, 18.95], [-12.55, -3.9, 18.95], [-10.34, -0.67, 19.92], [-9.9, -9.69, 19.92], [-11.05, -3.82, 20.39], [-8.87, -7.04, 22.6], [-10.46, -10.24, 23.12], [-9.63, -0.34, 23.03], [-11.44, -3.16, 24.01], [-7.9, -0.79, 23.98], [-15.01, -5.66, 24.07], [-7.88, -2.56, 25.04], [-13.37, -6.31, 25.15], [-9.74, -5.64, 25.35], [-12.35, -3.64, 37.54], [-10.68, -3.89, 35.09], [-11.7, -5.18, 32.69], [-12.38, -3.68, 30.35], [-10.75, -3.89, 27.96], [-10.36, -8.24, 37.54], [-8.69, -8.48, 35.09], [-9.71, -9.77, 32.69], [-10.36, -8.27, 30.35], [-8.7, -8.54, 27.9], [-12.7, -6.47, 37.54], [-11.03, -6.71, 35.09], [-12.05, -8.01, 32.69], [-12.73, -6.5, 30.34], [-11.05, -6.77, 28.0], [-10.71, -11.06, 37.54], [-13.38, -4.95, 35.09], [-14.4, -6.24, 32.69], [-10.73, -11.1, 30.31], [-13.39, -4.99, 27.93], [-13.05, -9.3, 37.54], [-11.38, -9.54, 35.09], [-12.4, -10.83, 32.69], [-13.07, -9.32, 30.35], [-11.42, -9.56, 27.95], [-3.58, 5.19, 37.54], [-13.72, -7.77, 35.09], [-2.93, 3.65, 32.69], [-3.6, 5.17, 30.3], [-13.74, -7.85, 27.89], [-1.59, 0.59, 37.54], [-11.73, -12.36, 35.09], [-0.94, -0.94, 32.69], [-1.6, 0.57, 30.33], [-11.72, -12.44, 27.92], [-3.93, 2.36, 37.54], [-2.26, 2.12, 35.09], [-3.28, 0.82, 32.69], [-3.95, 2.33, 30.35], [-2.29, 2.1, 27.95], [-6.27, 4.13, 37.54], [-4.6, 3.88, 35.09], [-5.62, 2.59, 32.69], [-6.27, 4.09, 30.35], [-4.63, 3.81, 27.91], [-4.28, -0.47, 37.54], [-2.61, -0.71, 35.09], [-3.63, -2.0, 32.69], [-4.3, -0.51, 30.35], [-2.62, -0.77, 27.99], [-6.62, 1.3, 37.54], [-4.95, 1.06, 35.09], [-5.97, -0.24, 32.69], [-6.64, 1.27, 30.32], [-4.92, 0.99, 27.96], [-4.63, -3.29, 37.54], [-7.29, 2.82, 35.09], [-8.31, 1.53, 32.69], [-4.66, -3.33, 30.36], [-7.35, 2.8, 27.97], [-6.97, -1.53, 37.54], [-5.3, -1.77, 35.09], [-6.32, -3.06, 32.69], [-6.98, -1.55, 30.31], [-5.3, -1.84, 27.9], [-9.31, 0.24, 37.54], [-7.64, -0.0, 35.09], [-8.66, -1.29, 32.69], [-9.31, 0.21, 30.3], [-7.62, -0.06, 27.91], [-7.32, -4.35, 37.54], [-5.65, -4.59, 35.09], [-6.67, -5.89, 32.69], [-7.35, -4.38, 30.32], [-5.69, -4.62, 27.93], [-9.66, -2.59, 37.54], [-7.99, -2.83, 35.09], [-9.01, -4.12, 32.69], [-9.67, -2.61, 30.34], [-8.04, -2.87, 27.92], [-7.67, -7.18, 37.54], [-10.33, -1.06, 35.09], [-11.35, -2.35, 32.69], [-7.68, -7.2, 30.33], [-10.36, -1.1, 27.92], [-10.01, -5.41, 37.54], [-8.34, -5.65, 35.09], [-9.36, -6.95, 32.69], [-10.03, -5.43, 30.34], [-8.35, -5.71, 27.94]], "largest_force_eV_per_A": 0.01}, "notes_on_the_results": {"known_limit": "Against measurements of liquid metals on crystals with a gap, this method's works of separation did worse than predicting no change. They are those of ideal, clean faces, and can be many times the measured ones, above all on diamond, SiC and nitrides. "}, "run_times": ["structure search with the learned potential PET-MAD and D3 (198 atoms): 316 s on 16 vCPUs (AMD EPYC).", "r²SCAN+rVV10 potentials and edges of a bulk crystal in our DFT code (18 atoms): 7 s on 16 vCPUs (AMD EPYC).", "HSE06 band edges of a bulk crystal in our DFT code (18 atoms): 23 s on 16 vCPUs (Intel Xeon).", "r²SCAN+rVV10 relaxation of a slab in our DFT code, 3 runs (90 to 198 atoms): 123 to 900 s each on 16 vCPUs (AMD EPYC).", "r²SCAN+rVV10 single point of a slab in our DFT code, 3 runs (90 to 198 atoms): 124 to 611 s each on 16 vCPUs (AMD EPYC)."]}